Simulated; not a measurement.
{"material": "C2/c Ta₂O₅(100) on P6₃/mmc Na₃Sb(10-10)", "family": "junctions of semiconductors and insulators", "design": {"substrate": "Na3Sb", "film": "Ta2O5", "fit": 1}, "method": "One abrupt interface between two stoichiometric slabs in vacuum, at 0 K, with the film strained to the substrate. Indices are on the axes of each space group's standard setting. Each crystal was relaxed beforehand in r²SCAN+rVV10 in VASP. The learned potential PET-MAD ranked its faces and endings, and with D3 chose the arrangement, and but for magnetic metals and some other magnets set the film's thinning and inner displacements and each slab's far face, which DFT holds as they are. r²SCAN+rVV10 in our DFT code (PAW, 480 eV, dipole correction) relaxed up to 6 Å on each side of the interface, and the same atoms of each slab alone, for up to three pairs of endings. The values are those of the pair with the highest work of separation less the cost of its two cuts, which is the potential's less what the bare slabs gain in DFT. Band edges are those of the unstrained bulk crystals in HSE06, plus any spin–orbit shift from r²SCAN in VASP, lined up by the atoms' potentials in each slab's middle, and followed to the interface along any field there.", "check_against_measurements": {"summary": "The valence offsets were compared with published measurements on 103 pairs, whatever face was measured, and the conduction offsets on 40, many of them derived from measured gaps. They were 0.91 and 0.93 eV off (root mean square). Half of the valence offsets were within 0.38 eV, but 19 missed by over 1 eV, and the worst by 3.9 eV. Sorted afterwards, those with a face that is said to be made neutral by a partly filled plane, or with a warning of a field, did no better than predicting no change, and those with a gap of over 6 eV were about 1.2 eV off. The work and the dipole are unchecked. About a fifth of the library was added after this comparison: most of its magnets, ordered alloys and semimetals, every crystal of over 24 atoms, and those with Pr, Nd or a noble gas.", "properties": {"valence offset": {"bar": "missed, with a mean error in a change of 0.92 eV, against a bar of 0.35 and 1.76 for predicting no change", "least_change_taken_as_resolved": "0.95 eV"}, "conduction offset": {"bar": "missed, with a mean error in a change of 0.70 eV, against a bar of 0.35 and 1.42 for predicting no change", "least_change_taken_as_resolved": "0.95 eV"}}}, "known_limit": "Our DFT code often warns that a k-mesh, which is shifted off Γ, lacks the crystal's symmetry. For 107 bulk crystals with that warning, the HSE06 gaps were within 0.1 eV of VASP's. Its effect on the slabs is untested.", "warnings": ["This is the B form of Ta₂O₅, which is made under pressure, and not the form of usual films.", "Nothing tests how far the two crystals would react in time, or whether this interface could be grown. Other faces, endings or oxygen contents can give very different values."], "caution": "Some of these results are doubtful; see the notes after them.", "substrate": {"formula": "Na3Sb", "space_group": "P6_3/mmc", "lattice_lengths_A": [5.298, 5.298, 9.427], "face": "(10-10)", "cells_in_the_ending": 1, "outer_planes_before_relaxing": "Na, Na₂Sb at 1.5 Å (the cut goes through a plane of Na₂, and leaves it partly filled, with Na)", "on_the_relaxed_bare_face": "each element's outermost atom lies at a depth of 0.0 Å for Na and 1.5 Å for Sb", "hse06_gap_eV": 0.89, "r2scan_rvv10_gap_without_spin_orbit_coupling_eV": 0.99, "spin_orbit_coupling_included": true, "bare_ionisation_energy_eV": 2.98, "bare_electron_affinity_eV": 2.09}, "film": {"formula": "Ta2O5", "space_group": "C2/c", "lattice_lengths_A": [12.798, 4.838, 5.511], "face": "(100)", "cells_in_the_ending": 1, "outer_planes_before_relaxing": "O₂, Ta₂ at 0.8 Å, O₂ at 1.2 Å, O₂ at 2.5 Å", "on_the_relaxed_bare_face": "each element's outermost atom lies at a depth of 0.0 Å for O and 0.9 Å for Ta", "note": "The lattice lengths are the unstrained crystal's, and the bare levels the strained film's.", "hse06_gap_eV": 4.69, "r2scan_rvv10_gap_without_spin_orbit_coupling_eV": 3.68, "spin_orbit_coupling_included": true, "bare_ionisation_energy_eV": 8.93, "bare_electron_affinity_eV": 4.24}, "fit": "2 cells of Ta₂O₅(100) on 1 of Na₃Sb(10-10), with [001] along [1-210], in 49.9 Å² and 124 atoms; the film is strained by −2.6% and −3.9% in the plane and +2.3% along its normal", "values": {"valence_offset_eV": -4.11, "conduction_offset_eV": -0.31, "work_of_separation_J_per_m2": 0.7, "shortest_distance_across_A": 2.18, "interface_dipole_eV": 1.84, "alignment": "staggered (type II), with the lower conduction edge in Ta₂O₅ and the higher valence edge in Na₃Sb"}, "standard_errors": {}, "definitions": {"valence_offset_eV": "The film's valence edge less the substrate's.", "conduction_offset_eV": "The film's conduction edge less the substrate's.", "work_of_separation_J_per_m2": "The energy to part the interface into two relaxed slabs, with the film still strained.", "shortest_distance_across_A": "The shortest distance between an atom of the substrate and one of the film.", "interface_dipole_eV": "How far joining raises the film's levels against the substrate's, from where a common vacuum level puts them."}, "search": ["the learned potential PET-MAD, with D3's dispersion, relaxed 32 placings, and has a work of separation of 0.95 J/m² for this one", "Na₃Sb ends, before relaxing and in one cell of its face, in Na, Na₂Sb at 1.5 Å (the cut goes through a plane of Na₂, and leaves it partly filled, with Na)", "Ta₂O₅ ends, before relaxing and in one cell of its face, in O₂, Ta₂ at 0.8 Å, O₂ at 1.2 Å, O₂ at 2.5 Å"], "other_endings": [], "bonding": "shortest distance across 2.18 Å (O–Na, the film's atom first); contacts within 1.17 times their covalent radii and 0.7 Å of both atoms' shortest: O–Na 14.0 per nm² at 2.18–2.70 Å, Ta–Sb 2.0 per nm² at 3.12 Å", "structure": {"cell_A": [[5.298, 0.0, 0.0], [0.0, 9.427, 0.0], [0.0, 0.0, 56.0]], "symbols": "Na Na Na Sb Na Na Sb Na Na Na Na Sb Na Na Sb Na Na Na Na Sb Na Na Sb Na Na Na Na Sb Na Na Sb Na Na Na Na Sb Na Na Sb Na O O Ta Ta O O O O O O Ta Ta O O O O Ta Ta O O O O O O Ta Ta O O O O Ta Ta O O O O O O Ta Ta O O O O Ta Ta O O O O O O Ta Ta O O O O Ta Ta O O O O O O Ta Ta O O O O Ta Ta O O O O O O Ta Ta O O", "substrate_atoms": 40, "positions_from_the_learned_potential_A": [[2.65, 7.08, 7.1], [5.3, 3.99, 8.65], [0.0, 0.72, 8.65], [0.0, 7.07, 8.59], [2.64, 5.5, 10.11], [2.65, 8.64, 10.12], [2.65, 2.36, 9.9], [0.0, 7.06, 11.63], [0.0, 2.35, 11.58], [2.65, 3.92, 13.13], [2.65, 0.79, 13.13], [2.65, 7.07, 13.13], [0.0, 5.5, 14.66], [0.0, 8.64, 14.66], [0.0, 2.36, 14.66], [2.65, 7.07, 16.18], [2.65, 2.36, 16.18], [5.3, 3.92, 17.71], [5.3, 0.79, 17.71], [5.3, 7.07, 17.71], [2.65, 5.5, 19.24], [2.65, 8.64, 19.24], [2.65, 2.36, 19.24], [5.3, 7.07, 20.77], [5.3, 2.36, 20.77], [2.65, 3.92, 22.3], [2.65, 0.79, 22.3], [2.65, 7.07, 22.3], [0.0, 5.5, 23.83], [0.0, 8.64, 23.83], [0.0, 2.36, 23.83], [2.65, 6.89, 25.68], [2.65, 2.19, 25.31], [5.28, 3.98, 26.69], [5.26, 0.73, 27.07], [5.3, 7.03, 27.18], [2.62, 5.43, 29.13], [2.6, 8.91, 28.84], [2.61, 2.45, 28.23], [5.25, 3.15, 29.56], [3.51, 4.57, 48.9], [0.86, 8.76, 48.9], [1.99, 5.34, 48.02], [4.64, 7.99, 48.02], [0.37, 6.39, 47.99], [3.02, 6.94, 47.99], [4.81, 8.57, 46.22], [2.16, 4.75, 46.23], [1.46, 7.02, 44.88], [4.11, 6.31, 44.87], [5.17, 7.88, 44.49], [2.52, 5.44, 44.49], [3.46, 8.65, 43.62], [0.82, 4.67, 43.62], [5.14, 7.04, 42.52], [2.48, 6.3, 42.52], [3.42, 7.81, 41.65], [0.79, 5.54, 41.64], [1.84, 8.68, 41.26], [4.5, 4.65, 41.27], [1.11, 6.22, 39.9], [3.73, 7.11, 39.91], [2.98, 4.64, 38.54], [0.32, 8.68, 38.54], [1.4, 5.51, 38.15], [4.04, 7.78, 38.16], [4.99, 6.29, 37.28], [2.34, 7.03, 37.28], [1.38, 4.68, 36.16], [4.03, 8.63, 36.17], [4.92, 5.47, 35.39], [2.28, 7.85, 35.39], [3.35, 6.31, 34.87], [0.71, 7.01, 34.89], [2.58, 8.68, 33.66], [0.07, 4.67, 33.66], [4.47, 6.98, 32.16], [1.83, 6.42, 31.84], [2.85, 8.0, 31.96], [0.18, 5.4, 31.96], [1.35, 8.75, 30.91], [4.02, 4.68, 30.95], [3.51, 9.28, 48.9], [0.86, 4.05, 48.9], [1.99, 0.62, 48.02], [4.64, 3.28, 48.02], [0.37, 1.67, 47.99], [3.02, 2.22, 47.99], [4.81, 3.86, 46.22], [2.16, 0.04, 46.23], [1.46, 2.3, 44.88], [4.11, 1.6, 44.87], [5.17, 3.17, 44.49], [2.52, 0.73, 44.49], [3.46, 3.94, 43.62], [0.82, 9.39, 43.62], [5.14, 2.32, 42.52], [2.48, 1.58, 42.52], [3.42, 3.1, 41.65], [0.79, 0.83, 41.64], [1.84, 3.97, 41.26], [4.5, 9.36, 41.27], [1.11, 1.5, 39.9], [3.73, 2.39, 39.91], [2.98, 9.36, 38.54], [0.32, 3.97, 38.54], [1.4, 0.8, 38.15], [4.04, 3.07, 38.16], [4.99, 1.58, 37.28], [2.34, 2.32, 37.28], [1.36, 9.38, 36.18], [4.01, 3.93, 36.16], [4.94, 0.74, 35.36], [2.3, 3.18, 35.28], [3.37, 1.61, 34.95], [0.74, 2.27, 34.9], [2.73, 3.75, 33.46], [5.21, 0.06, 33.54], [4.47, 2.17, 31.51], [1.74, 1.67, 31.91], [2.82, 3.19, 31.66], [0.17, 0.55, 31.78], [1.33, 4.17, 30.92], [3.94, 9.13, 30.86]], "relaxed_positions_A": [[2.65, 7.08, 7.1], [5.3, 3.99, 8.65], [0.0, 0.72, 8.65], [0.0, 7.07, 8.59], [2.64, 5.5, 10.11], [2.65, 8.64, 10.12], [2.65, 2.36, 9.9], [0.0, 7.06, 11.63], [0.0, 2.35, 11.58], [2.65, 3.92, 13.13], [2.65, 0.79, 13.13], [2.65, 7.07, 13.13], [0.0, 5.5, 14.66], [0.0, 8.64, 14.66], [0.0, 2.36, 14.66], [2.65, 7.07, 16.18], [2.65, 2.36, 16.18], [5.3, 3.92, 17.71], [5.3, 0.79, 17.71], [5.3, 7.07, 17.71], [2.65, 5.5, 19.24], [2.65, 8.64, 19.24], [2.65, 2.36, 19.24], [5.3, 7.07, 20.77], [5.3, 2.36, 20.77], [2.65, 3.92, 22.3], [2.65, 0.79, 22.3], [2.65, 7.07, 22.3], [0.0, 5.5, 23.83], [0.0, 8.64, 23.83], [0.0, 2.36, 23.83], [2.64, 6.99, 25.63], [2.65, 2.22, 25.36], [5.33, 3.99, 26.61], [5.25, 0.69, 27.13], [5.28, 6.98, 27.3], [2.65, 5.46, 28.94], [2.6, 8.79, 28.76], [2.61, 2.37, 28.37], [5.25, 3.25, 29.42], [3.48, 4.56, 48.82], [0.83, 8.75, 48.82], [1.96, 5.32, 47.94], [4.61, 7.98, 47.94], [0.34, 6.38, 47.92], [2.99, 6.93, 47.92], [4.78, 8.56, 46.15], [2.14, 4.74, 46.15], [1.44, 7.0, 44.81], [4.09, 6.3, 44.8], [5.15, 7.87, 44.41], [2.49, 5.43, 44.42], [3.44, 8.64, 43.54], [0.79, 4.66, 43.54], [5.11, 7.02, 42.45], [2.46, 6.29, 42.45], [3.39, 7.8, 41.58], [0.76, 5.53, 41.57], [1.82, 8.67, 41.19], [4.47, 4.64, 41.19], [1.08, 6.21, 39.82], [3.7, 7.09, 39.83], [2.96, 4.63, 38.46], [0.3, 8.67, 38.46], [1.38, 5.5, 38.07], [4.01, 7.77, 38.08], [4.96, 6.28, 37.2], [2.32, 7.02, 37.2], [1.37, 4.67, 36.09], [4.01, 8.63, 36.11], [4.94, 5.44, 35.28], [2.29, 7.86, 35.3], [3.35, 6.3, 34.82], [0.69, 7.02, 34.86], [2.55, 8.67, 33.58], [0.1, 4.69, 33.57], [4.46, 6.99, 32.15], [1.81, 6.44, 31.67], [2.86, 8.0, 31.87], [0.17, 5.41, 31.84], [1.35, 8.78, 30.82], [4.0, 4.69, 30.88], [3.48, 9.27, 48.82], [0.83, 4.03, 48.82], [1.96, 0.61, 47.94], [4.61, 3.26, 47.94], [0.34, 1.66, 47.92], [2.99, 2.21, 47.92], [4.78, 3.84, 46.15], [2.14, 0.03, 46.15], [1.44, 2.29, 44.81], [4.09, 1.58, 44.8], [5.15, 3.16, 44.41], [2.49, 0.72, 44.42], [3.44, 3.92, 43.54], [0.79, 9.37, 43.54], [5.11, 2.31, 42.45], [2.46, 1.57, 42.45], [3.39, 3.09, 41.58], [0.76, 0.82, 41.57], [1.82, 3.96, 41.19], [4.47, 9.35, 41.19], [1.08, 1.49, 39.82], [3.7, 2.38, 39.83], [2.96, 9.34, 38.46], [0.3, 3.96, 38.46], [1.38, 0.79, 38.07], [4.01, 3.06, 38.08], [4.96, 1.57, 37.2], [2.32, 2.3, 37.2], [1.35, 9.38, 36.12], [4.0, 3.92, 36.09], [4.95, 0.74, 35.26], [2.33, 3.21, 35.09], [3.36, 1.6, 34.89], [0.74, 2.27, 34.82], [2.75, 3.74, 33.34], [5.19, 0.04, 33.47], [4.54, 2.18, 31.39], [1.8, 1.63, 31.99], [2.82, 3.1, 31.4], [0.2, 0.56, 31.7], [1.3, 4.14, 30.88], [3.95, 9.14, 30.81]], "largest_force_eV_per_A": 0.074}, "notes_on_the_results": {"warnings": ["Na₃Sb's bare levels, and so the dipole, are those of its partly filled plane, and may be far from a real surface's. So may the line-up, where the crystals hardly bond."]}, "run_times": ["structure search with the learned potential PET-MAD and D3 (124 atoms): 342 s on 16 vCPUs (AMD EPYC).", "r²SCAN+rVV10 potentials and edges of a bulk crystal in our DFT code, 2 runs (8 to 14 atoms): 9 s each on 16 vCPUs (AMD EPYC, Intel Xeon).", "HSE06 band edges of a bulk crystal in our DFT code, 2 runs (8 to 14 atoms): 10 s each on 16 vCPUs (AMD EPYC).", "r²SCAN+rVV10 relaxation of a slab in our DFT code, 3 runs (40 to 124 atoms): 31 to 324 s each on 16 vCPUs (AMD EPYC).", "r²SCAN+rVV10 single point of a slab in our DFT code, 3 runs (40 to 124 atoms): 18 to 251 s each on 16 vCPUs (AMD EPYC, Intel Xeon)."]}